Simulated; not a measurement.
{"series": "OH replaced by X (6.5 per nm², or 1 for each (1×1) cell of the unreconstructed face), on AlN(10-10), with one OH on each top Al and one H on each top N", "what_changes": "the halogen X", "about": "These values are gathered from the members' own records, and the series may have further members that aren't given here. A pair of members is compared in the methods that have both. The methods disagree on it if two put it in opposite orders, each by more than any stated margin, and it's otherwise too close to tell if one is within that margin. Signs are counted likewise. A percentage is null where the mean size is within the margin. Agreement between methods doesn't show that they're right.", "quantities": [{"quantity": "the mean energy of OH(surface) + HX(g) → X(surface) + H₂O(g), in eV", "methods_and_checks": ["r²SCAN+rVV10, on the lowest structures that a search on learned potentials and DFT's relaxations found. A mean or a change counts from the starting surface. RPBE, rev-vdW-DF2 and HSE06 are single points on the r²SCAN+rVV10 structures and lattice, and of those only rev-vdW-DF2 has dispersion. The cell keeps the untreated lattice, so a modified layer can be strained. Energies have no zero-point, thermal or spin–orbit terms, and none is a barrier. These values haven't been checked against measurements. "], "members": [{"member": "F", "note": "The added atoms lie on the surface, and break none of its back bonds. Its own record lists a doubt.", "r²SCAN+rVV10": -0.46, "RPBE": -0.53, "rev-vdW-DF2": -0.43, "HSE06": -0.48}, {"member": "Cl", "note": "The added atoms lie on the surface, and break none of its back bonds. Its own record lists a doubt.", "r²SCAN+rVV10": -0.03, "RPBE": 0.04, "rev-vdW-DF2": -0.02, "HSE06": -0.03}, {"member": "Br", "note": "The added atoms lie on the surface, and break none of its back bonds. Its own record lists a doubt.", "r²SCAN+rVV10": 0.15, "RPBE": 0.28, "rev-vdW-DF2": 0.17, "HSE06": 0.18}], "agreement": {"margin": 0.03, "all methods": {"on_each_member's_sign": {"agree": 2, "disagree": 0, "too_close_to_tell": 1}, "on_each_pair's_order": {"agree": 3, "disagree": 0}}, "RPBE against r²SCAN+rVV10": {"on_each_member's_sign": {"agree": 2, "disagree": 0, "too_close_to_tell": 1}, "on_each_pair's_order": {"agree": 3, "disagree": 0}, "mean_difference": 0.0433, "mean_absolute_difference_as_percent_of_the_mean_size": 42.2, "mean_absolute_difference_in_changes_between_members_as_percent_of_their_mean_size": 32.8}, "rev-vdW-DF2 against r²SCAN+rVV10": {"on_each_member's_sign": {"agree": 2, "disagree": 0, "too_close_to_tell": 1}, "on_each_pair's_order": {"agree": 3, "disagree": 0}, "mean_difference": 0.02, "mean_absolute_difference_as_percent_of_the_mean_size": 9.4, "mean_absolute_difference_in_changes_between_members_as_percent_of_their_mean_size": 3.3}, "HSE06 against r²SCAN+rVV10": {"on_each_member's_sign": {"agree": 2, "disagree": 0, "too_close_to_tell": 1}, "on_each_pair's_order": {"agree": 3, "disagree": 0}, "mean_difference": 0.00333, "mean_absolute_difference_as_percent_of_the_mean_size": 7.8, "mean_absolute_difference_in_changes_between_members_as_percent_of_their_mean_size": 8.2}}}, {"quantity": "the rise of the vacuum level over the slab's inside, in eV", "methods_and_checks": ["r²SCAN+rVV10, on the lowest structures that a search on learned potentials and DFT's relaxations found. A mean or a change counts from the starting surface. RPBE, rev-vdW-DF2 and HSE06 are single points on the r²SCAN+rVV10 structures and lattice, and of those only rev-vdW-DF2 has dispersion. The cell keeps the untreated lattice, so a modified layer can be strained. Energies have no zero-point, thermal or spin–orbit terms, and none is a barrier. These values haven't been checked against measurements. "], "members": [{"member": "F", "note": "Its own record lists a doubt.", "r²SCAN+rVV10": 1.6, "RPBE": 1.54, "rev-vdW-DF2": 1.55, "HSE06": 1.64}, {"member": "Cl", "note": "Its own record lists a doubt.", "r²SCAN+rVV10": 1.59, "RPBE": 1.52, "rev-vdW-DF2": 1.5, "HSE06": 1.59}, {"member": "Br", "note": "Its own record lists a doubt.", "r²SCAN+rVV10": 1.45, "RPBE": 1.33, "rev-vdW-DF2": 1.33, "HSE06": 1.43}], "agreement": {"margin": 0.03, "all methods": {"on_each_member's_sign": {"agree": 3, "disagree": 0}, "on_each_pair's_order": {"agree": 2, "disagree": 0, "too_close_to_tell": 1}}, "RPBE against r²SCAN+rVV10": {"on_each_member's_sign": {"agree": 3, "disagree": 0}, "on_each_pair's_order": {"agree": 2, "disagree": 0, "too_close_to_tell": 1}, "mean_difference": -0.0833, "mean_absolute_difference_as_percent_of_the_mean_size": 5.4, "mean_absolute_difference_in_changes_between_members_as_percent_of_their_mean_size": 40.0}, "rev-vdW-DF2 against r²SCAN+rVV10": {"on_each_member's_sign": {"agree": 3, "disagree": 0}, "on_each_pair's_order": {"agree": 2, "disagree": 0, "too_close_to_tell": 1}, "mean_difference": -0.0867, "mean_absolute_difference_as_percent_of_the_mean_size": 5.6, "mean_absolute_difference_in_changes_between_members_as_percent_of_their_mean_size": 46.7}, "HSE06 against r²SCAN+rVV10": {"on_each_member's_sign": {"agree": 3, "disagree": 0}, "on_each_pair's_order": {"agree": 2, "disagree": 0, "too_close_to_tell": 1}, "mean_difference": 0.00667, "mean_absolute_difference_as_percent_of_the_mean_size": 1.3, "mean_absolute_difference_in_changes_between_members_as_percent_of_their_mean_size": 40.0}}}, {"quantity": "the energy to take off AlX₃(g), in eV", "methods_and_checks": ["r²SCAN+rVV10. Each value is one local removal from the lowest structure that a search found, with ligands from within 5 Å. What stays behind was only relaxed, so a value is an upper bound, and can jump by several eV between members with the atom that was within reach and how well its hole heals. All the methods share those structures, so their agreement doesn't make such a jump a trend in etching. None has been checked against a measurement. RPBE, rev-vdW-DF2 and HSE06 are single points on the r²SCAN+rVV10 structures and lattice, and of those only rev-vdW-DF2 has dispersion. The cell keeps the untreated lattice, so a modified layer can be strained. Energies have no zero-point, thermal or spin–orbit terms, and none is a barrier."], "members": [{"member": "F", "note": "Bonds cut: 3 Al–N and 2 Al–F. It had 1 of its 3 ligands, and took 2 from other atoms. Its own record lists a doubt.", "r²SCAN+rVV10": 7.87, "RPBE": 6.21, "rev-vdW-DF2": 7.23, "HSE06": 7.2}, {"member": "Cl", "note": "Bonds cut: 3 Al–N and 2 Al–Cl. It had 1 of its 3 ligands, and took 2 from other atoms. Its own record lists a doubt.", "r²SCAN+rVV10": 6.46, "RPBE": 4.22, "rev-vdW-DF2": 6.0, "HSE06": 5.6}, {"member": "Br", "note": "Bonds cut: 2 Al–Br and 3 Al–N. It had 1 of its 3 ligands, and took 2 from other atoms. Its own record lists a doubt.", "r²SCAN+rVV10": 4.63, "RPBE": 2.13, "rev-vdW-DF2": 4.17, "HSE06": 3.67}], "agreement": {"margin": 0.03, "all methods": {"on_each_member's_sign": {"agree": 3, "disagree": 0}, "on_each_pair's_order": {"agree": 3, "disagree": 0}}, "RPBE against r²SCAN+rVV10": {"on_each_member's_sign": {"agree": 3, "disagree": 0}, "on_each_pair's_order": {"agree": 3, "disagree": 0}, "mean_difference": -2.13, "mean_absolute_difference_as_percent_of_the_mean_size": 33.8, "mean_absolute_difference_in_changes_between_members_as_percent_of_their_mean_size": 25.9}, "rev-vdW-DF2 against r²SCAN+rVV10": {"on_each_member's_sign": {"agree": 3, "disagree": 0}, "on_each_pair's_order": {"agree": 3, "disagree": 0}, "mean_difference": -0.52, "mean_absolute_difference_as_percent_of_the_mean_size": 8.2, "mean_absolute_difference_in_changes_between_members_as_percent_of_their_mean_size": 5.6}, "HSE06 against r²SCAN+rVV10": {"on_each_member's_sign": {"agree": 3, "disagree": 0}, "on_each_pair's_order": {"agree": 3, "disagree": 0}, "mean_difference": -0.83, "mean_absolute_difference_as_percent_of_the_mean_size": 13.1, "mean_absolute_difference_in_changes_between_members_as_percent_of_their_mean_size": 9.0}}}]}